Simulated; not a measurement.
{"formula": "YSc3(BO3)4", "space_group": "P-1", "property": "orbital make-up of the electronic states", "method": {"name": "r²SCAN, with Löwdin's projections of the states", "program": "our DFT code", "known_error": "In our tests on 61 crystals, our DFT code and VASP agreed within 0.05 eV on a centre and 1 point on a share nine times in ten, but another choice of orbitals often changes a share by 10 to 60% of itself, and typically moves a centre by 0.1 eV, or by 0.3 for an early metal's d and 0.7 for a metal's p."}, "notes": ["Our DFT code projects the states on free atoms' orbitals, made orthogonal by Löwdin's method, and our own script averages over energy, so counts and shares are approximate.", "A shell's centre is the mean energy of the middle 80% of its filled states, over all its element's atoms, and its marks are the means around their 10% and 90% points. Its count includes its share of the bonds, so a formally empty shell has one too.", "What a shell has below the lowest energy that is counted, as in the 2s bands of N, O and F, is left out, so its count can be short.", "Energies are from the valence-band top, and states are counted down to −12 eV. A shell may have gaps between its marks, so its centre is a mean and needn't be a level. Weight in a distant band can pull a mark far out, and the centre too.", "The shares of the highest filled and the lowest empty state are means over any states that are degenerate with them. Those within 0.3 eV can differ, since a flatter band nearby can outweigh that state.", "The rest of the states lies in shells that aren't named, such as most elements' outer s, or in no orbital, as between the atoms. Most metals' empty p shells aren't projected on, so their neighbours' counts and shares take in part of that weight.", "The d shells of Y and Sc are wide enough to take in part of the neighbours' states, so their weight in the filled states can be too high.", "The remaining notes are on the crystal's structure and ground state.", "The gap in r²SCAN is typically 20 to 30% too narrow, by our tests."], "values": {"filled_shells": {"Y 4d": {"electrons_per_atom": 1.1, "centre_eV": -3.13, "lower_mark_eV": -5.5, "upper_mark_eV": -1.0}, "Sc 3d": {"electrons_per_atom": 1.1, "centre_eV": -2.94, "lower_mark_eV": -5.4, "upper_mark_eV": -0.9}, "B 2p": {"electrons_per_atom": 1.0, "centre_eV": -4.31, "lower_mark_eV": -5.1, "upper_mark_eV": -2.9}, "O 2p": {"electrons_per_atom": 4.9, "centre_eV": -2.57, "lower_mark_eV": -5.3, "upper_mark_eV": -0.5}}, "shares_within_0.3_eV_of_the_valence_band_top_percent": {"O 2p": 95, "Sc 3d": 2, "B 2p": 1, "the rest": 1}, "shares_within_0.3_eV_of_the_conduction_band_bottom_percent": {"Sc 3d": 92, "O 2p": 3, "Y 4d": 2, "B 2p": 1, "the rest": 2}, "shares_of_the_highest_filled_state_percent": {"O 2p": 98, "the rest": 1}, "shares_of_the_lowest_empty_state_percent": {"Sc 3d": 91, "Y 4d": 5, "O 2p": 1, "B 2p": 1, "the rest": 2}}, "structure": {"cell": {"a": 4.812, "b": 5.901, "c": 7.639, "alpha": 105.11, "beta": 90.13, "gamma": 90.04}, "sites": [["Y", "1a", 0, 0, 0], ["Sc", "1b", 0, 0, 0.5], ["Sc", "1e", 0.5, 0.5, 0], ["Sc", "1h", 0.5, 0.5, 0.5], ["B", "2i", 0.0025, 0.4933, 0.7461], ["B", "2i", 0.4973, 0.9966, 0.2588], ["O", "2i", 0.1436, 0.3534, 0.6007], ["O", "2i", 0.1512, 0.6267, 0.8909], ["O", "2i", 0.2124, 0.997, 0.2637], ["O", "2i", 0.2847, 0.4955, 0.2509], ["O", "2i", 0.3513, 0.8536, 0.6061], ["O", "2i", 0.3721, 0.1506, 0.8874]], "relaxed_in": "r²SCAN", "starting_structure": "a guess, made by putting other elements into another crystal's structure, and relaxing or resizing it with learned potentials"}, "ground_state": {"method": "r²SCAN", "program": "our DFT code", "energy_above_hull_meV_per_atom": 14, "magnetic_order": "none"}, "run_times": {"this_property": ["Our DFT code, r²SCAN single point with density of states (20 atoms, 100 k-points, 960-point k-mesh for the density of states): 53 s on 16 vCPUs (AMD EPYC)."]}}